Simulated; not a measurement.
{"series": "Mg clusters on TiN(111), with a full layer of NH in the places of the next N", "what_changes": "the number of atoms", "about": "These values are gathered from the members' own records, and the series may have further members that aren't given here. A pair of members is compared in the methods that have both. The methods disagree on it if two put it in opposite orders, each by more than any stated margin, and it's otherwise too close to tell if one is within that margin. Signs are counted likewise. A percentage is null where the mean size is within the margin. Agreement between methods doesn't show that they're right.", "quantities": [{"quantity": "heaped less flat, for the whole cluster (positive if flat is lower), in eV", "methods_and_checks": ["Slab DFT in our DFT code, on the lowest flat and heaped clusters that a search with learned potentials and DFT found. Each semilocal method relaxed those, and any hybrid's or VASP's values are single points. A positive binding is a gain. One that breaks or much stretches a bond of the slab counts as reacted, and is used only where no other was found, or where most clusters react. A cluster is heaped if an atom sits on top of others, or stands over 1.2 Å above one and clearly further from the slab, so an upright one counts. Any other is called flat, and can be tilted, puckered or even three-dimensional. Either may be a saddle. This method missed our own marks against measurements. In r²SCAN+rVV10, dimers' binding on metals had a median error of 47% (0.09 eV; always guessing the measured median gives 34%), too strong in 6 of 14, with the right sign in 10 of 11 changes over 0.1 eV. Lone atoms' binding, nearly all on metals, had a median error of 26% (0.53 eV; always guessing the measured median gives 15%), too strong in 21 of 26, with the right sign in 48 of 62 changes over 0.1 eV. Whether the flat cluster of six is the lower gave the observed wetting in 50 of 59 pairs, and wrongly said 'wets' in 9 and 'does not wet' in 0, while guessing that metals alone are wetted gets 50. No nitride, silica or passivated face was among these. The search can miss a form's lowest cluster, and the slab, its mesh or a sheet's cell can be too small. A search of twice the effort from another seed, on 25 random pairs whose surface mostly stays intact, ended over 0.1 eV lower for 8 of 129 structures and as much higher for 1 (by at most 1.2 eV, or 11% of that one's binding against free atoms). It found 6 forms that the first hadn't, and missed 3. With a denser mesh (and a metal one layer thicker) or a wider sheet, the binding per atom of 12 clusters of four against free atoms moved by at most 0.09 eV (2%). Heaped less flat moved by at most 0.11 eV (10% of its mean size), but for one case whose new search missed the lowest heap, by 2.0 eV."], "members": [{"member": "2 atoms", "note": "Its own record lists doubts.", "r²SCAN+rVV10": 1.11, "RPBE": 0.58, "PBEsol": 1.21}, {"member": "3 atoms", "note": "Its own record lists doubts.", "r²SCAN+rVV10": 0.75, "RPBE": 0.38, "PBEsol": 0.85}, {"member": "4 atoms", "note": "Its own record lists doubts.", "r²SCAN+rVV10": 0.48, "RPBE": 0.11, "PBEsol": 0.55}], "agreement": {"margin": 0.05, "all methods": {"on_each_member's_sign": {"agree": 3, "disagree": 0}, "on_each_pair's_order": {"agree": 3, "disagree": 0}}, "RPBE against r²SCAN+rVV10": {"on_each_member's_sign": {"agree": 3, "disagree": 0}, "on_each_pair's_order": {"agree": 3, "disagree": 0}, "mean_difference": -0.423, "mean_absolute_difference_as_percent_of_the_mean_size": 54.3, "mean_absolute_difference_in_changes_between_members_as_percent_of_their_mean_size": 25.4}, "PBEsol against r²SCAN+rVV10": {"on_each_member's_sign": {"agree": 3, "disagree": 0}, "on_each_pair's_order": {"agree": 3, "disagree": 0}, "mean_difference": 0.09, "mean_absolute_difference_as_percent_of_the_mean_size": 11.5, "mean_absolute_difference_in_changes_between_members_as_percent_of_their_mean_size": 4.8}}}, {"quantity": "binding of the last atom, against a lone adatom, in eV", "methods_and_checks": ["Slab DFT in our DFT code, on the lowest flat and heaped clusters that a search with learned potentials and DFT found. Each semilocal method relaxed those, and any hybrid's or VASP's values are single points. A positive binding is a gain. One that breaks or much stretches a bond of the slab counts as reacted, and is used only where no other was found, or where most clusters react. A cluster is heaped if an atom sits on top of others, or stands over 1.2 Å above one and clearly further from the slab, so an upright one counts. Any other is called flat, and can be tilted, puckered or even three-dimensional. Either may be a saddle. This method missed our own marks against measurements. In r²SCAN+rVV10, dimers' binding on metals had a median error of 47% (0.09 eV; always guessing the measured median gives 34%), too strong in 6 of 14, with the right sign in 10 of 11 changes over 0.1 eV. Lone atoms' binding, nearly all on metals, had a median error of 26% (0.53 eV; always guessing the measured median gives 15%), too strong in 21 of 26, with the right sign in 48 of 62 changes over 0.1 eV. Whether the flat cluster of six is the lower gave the observed wetting in 50 of 59 pairs, and wrongly said 'wets' in 9 and 'does not wet' in 0, while guessing that metals alone are wetted gets 50. No nitride, silica or passivated face was among these. The search can miss a form's lowest cluster, and the slab, its mesh or a sheet's cell can be too small. A search of twice the effort from another seed, on 25 random pairs whose surface mostly stays intact, ended over 0.1 eV lower for 8 of 129 structures and as much higher for 1 (by at most 1.2 eV, or 11% of that one's binding against free atoms). It found 6 forms that the first hadn't, and missed 3. With a denser mesh (and a metal one layer thicker) or a wider sheet, the binding per atom of 12 clusters of four against free atoms moved by at most 0.09 eV (2%). Heaped less flat moved by at most 0.11 eV (10% of its mean size), but for one case whose new search missed the lowest heap, by 2.0 eV."], "members": [{"member": "2 atoms", "note": "Its own record lists doubts.", "r²SCAN+rVV10": 0.08, "RPBE": 0.15, "PBEsol": 0.16}, {"member": "3 atoms", "note": "Its own record lists doubts.", "r²SCAN+rVV10": 0.09, "RPBE": 0.13, "PBEsol": 0.16}, {"member": "4 atoms", "note": "Its own record lists doubts.", "r²SCAN+rVV10": -0.24, "RPBE": -0.27, "PBEsol": -0.29}], "agreement": {"margin": 0.05, "all methods": {"on_each_member's_sign": {"agree": 3, "disagree": 0}, "on_each_pair's_order": {"agree": 2, "disagree": 0, "too_close_to_tell": 1}}, "RPBE against r²SCAN+rVV10": {"on_each_member's_sign": {"agree": 3, "disagree": 0}, "on_each_pair's_order": {"agree": 2, "disagree": 0, "too_close_to_tell": 1}, "mean_difference": 0.0267, "mean_absolute_difference_as_percent_of_the_mean_size": 34.1, "mean_absolute_difference_in_changes_between_members_as_percent_of_their_mean_size": 30.3}, "PBEsol against r²SCAN+rVV10": {"on_each_member's_sign": {"agree": 3, "disagree": 0}, "on_each_pair's_order": {"agree": 2, "disagree": 0, "too_close_to_tell": 1}, "mean_difference": 0.0333, "mean_absolute_difference_as_percent_of_the_mean_size": 48.8, "mean_absolute_difference_in_changes_between_members_as_percent_of_their_mean_size": 39.4}}}, {"quantity": "energy per atom over the bulk metal, in eV", "methods_and_checks": ["Slab DFT in our DFT code, on the lowest flat and heaped clusters that a search with learned potentials and DFT found. Each semilocal method relaxed those, and any hybrid's or VASP's values are single points. A positive binding is a gain. One that breaks or much stretches a bond of the slab counts as reacted, and is used only where no other was found, or where most clusters react. A cluster is heaped if an atom sits on top of others, or stands over 1.2 Å above one and clearly further from the slab, so an upright one counts. Any other is called flat, and can be tilted, puckered or even three-dimensional. Either may be a saddle. This method missed our own marks against measurements. In r²SCAN+rVV10, dimers' binding on metals had a median error of 47% (0.09 eV; always guessing the measured median gives 34%), too strong in 6 of 14, with the right sign in 10 of 11 changes over 0.1 eV. Lone atoms' binding, nearly all on metals, had a median error of 26% (0.53 eV; always guessing the measured median gives 15%), too strong in 21 of 26, with the right sign in 48 of 62 changes over 0.1 eV. Whether the flat cluster of six is the lower gave the observed wetting in 50 of 59 pairs, and wrongly said 'wets' in 9 and 'does not wet' in 0, while guessing that metals alone are wetted gets 50. No nitride, silica or passivated face was among these. The search can miss a form's lowest cluster, and the slab, its mesh or a sheet's cell can be too small. A search of twice the effort from another seed, on 25 random pairs whose surface mostly stays intact, ended over 0.1 eV lower for 8 of 129 structures and as much higher for 1 (by at most 1.2 eV, or 11% of that one's binding against free atoms). It found 6 forms that the first hadn't, and missed 3. With a denser mesh (and a metal one layer thicker) or a wider sheet, the binding per atom of 12 clusters of four against free atoms moved by at most 0.09 eV (2%). Heaped less flat moved by at most 0.11 eV (10% of its mean size), but for one case whose new search missed the lowest heap, by 2.0 eV."], "members": [{"member": "2 atoms", "note": "Its own record lists doubts.", "r²SCAN+rVV10": 0.11, "RPBE": 0.37, "PBEsol": 0.03}, {"member": "3 atoms", "note": "Its own record lists doubts.", "r²SCAN+rVV10": 0.09, "RPBE": 0.36, "PBEsol": 0.0}, {"member": "4 atoms", "note": "Its own record lists doubts.", "r²SCAN+rVV10": 0.17, "RPBE": 0.45, "PBEsol": 0.1}], "agreement": {"margin": 0.04, "all methods": {"on_each_member's_sign": {"agree": 1, "disagree": 0, "too_close_to_tell": 2}, "on_each_pair's_order": {"agree": 2, "disagree": 0, "too_close_to_tell": 1}}, "RPBE against r²SCAN+rVV10": {"on_each_member's_sign": {"agree": 3, "disagree": 0}, "on_each_pair's_order": {"agree": 2, "disagree": 0, "too_close_to_tell": 1}, "mean_difference": 0.27, "mean_absolute_difference_as_percent_of_the_mean_size": 218.9, "mean_absolute_difference_in_changes_between_members_as_percent_of_their_mean_size": 25.0}, "PBEsol against r²SCAN+rVV10": {"on_each_member's_sign": {"agree": 1, "disagree": 0, "too_close_to_tell": 2}, "on_each_pair's_order": {"agree": 2, "disagree": 0, "too_close_to_tell": 1}, "mean_difference": -0.08, "mean_absolute_difference_as_percent_of_the_mean_size": 64.9, "mean_absolute_difference_in_changes_between_members_as_percent_of_their_mean_size": 25.0}}}]}